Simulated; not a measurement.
{"material": "amorphous Si₅₁La₄₉ oxynitride with 14% N", "family": "silicate, aluminate and oxynitride glasses", "design": {"Al": 0, "Mg": 0, "Sr": 0, "La": 49, "Y": 0, "Sc": 0, "Ta": 0, "Ti": 0, "nitrogen": 14}, "nominal_atomic_percent": {"Si": 19.32, "La": 18.56, "O": 53.43, "N": 8.7}, "method": "One small cell of this glass, which a learned potential quenched from the melt. r²SCAN in the DFT code relaxed the atoms without spin, in a cell whose volume the potential had set, and HSE06 was run on the result. A gap lies between a cell's highest filled and lowest empty levels at Γ, so tail and defect states count. The formation energy is from the elements' crystals and O₂ and N₂ molecules, with no correction. The quench is many orders of magnitude faster than any real melt's, and the glass has no hydrogen or pores, so a deposited film may be denser or lighter. This composition may crystallise, unmix or lose nitrogen when it is really melted.", "check_against_measurements": "None of these values has been checked against measurements.", "atoms_in_the_cell": {"La": 15, "N": 7, "O": 44, "Si": 16}, "shows_crystalline_order": false, "formation_energy_ev_per_atom": -3.037, "r2scan_gap_ev": 3.583, "hse06_gap_ev": 4.541, "relaxation": {"converged": true, "steps": 11, "energy_change_ev": -0.16, "largest_force_left_ev_per_angstrom": 0.053}, "structure_from_the_learned_potential": {"cubic_cell_side_angstrom": 10.619, "positions_angstrom": {"La": [[2.62, 4.988, 0.872], [7.742, 8.019, 10.131], [3.949, 5.862, 4.674], [0.592, 8.085, 3.404], [7.036, 4.879, 7.644], [5.93, 8.837, 6.535], [1.396, 1.75, 3.284], [3.859, 2.581, 6.119], [5.234, 2.125, 2.044], [2.087, 9.043, 6.807], [2.469, 1.084, 9.644], [4.853, 8.401, 2.072], [9.356, 0.001, 1.334], [8.099, 1.23, 5.199], [8.791, 4.899, 2.406]], "N": [[8.172, 7.002, 6.342], [3.926, 5.909, 9.562], [0.057, 5.677, 6.425], [6.587, 8.034, 4.184], [7.175, 5.248, 4.13], [0.282, 4.329, 0.545], [7.094, 1.911, 9.022]], "O": [[2.699, 3.51, 9.376], [10.533, 1.424, 5.346], [8.364, 10.189, 9.602], [6.242, 3.277, 6.017], [5.498, 0.5, 5.058], [6.25, 7.065, 8.568], [3.584, 4.726, 7.033], [5.084, 8.27, 10.441], [5.747, 6.373, 6.02], [0.775, 6.54, 9.963], [4.222, 10.558, 2.77], [1.541, 9.094, 9.132], [7.208, 2.682, 3.593], [9.013, 7.506, 3.008], [4.829, 3.726, 3.992], [6.949, 3.671, 0.681], [2.993, 2.924, 1.891], [9.964, 7.774, 8.26], [3.866, 8.995, 5.007], [10.595, 8.376, 5.786], [0.816, 1.492, 0.564], [9.919, 2.567, 2.319], [10.126, 8.632, 0.212], [1.921, 6.796, 5.033], [7.39, 10.551, 7.144], [9.63, 4.83, 8.704], [1.54, 0.727, 7.423], [7.253, 1.133, 1.087], [8.45, 10.066, 3.613], [0.157, 5.522, 3.59], [4.71, 1.536, 10.404], [8.846, 6.04, 0.199], [3.36, 6.68, 2.453], [7.228, 8.826, 1.669], [5.16, 3.595, 8.67], [2.877, 0.783, 4.896], [0.7, 10.21, 2.748], [2.002, 4.133, 4.878], [9.521, 1.135, 7.751], [4.046, 8.246, 7.92], [4.48, 1.162, 7.914], [9.187, 2.344, 10.433], [8.768, 3.675, 6.572], [0.602, 3.113, 7.345]], "Si": [[7.566, 2.338, 0.046], [6.414, 3.797, 4.476], [0.988, 5.405, 4.989], [9.801, 7.226, 6.642], [5.385, 1.969, 8.99], [7.11, 6.644, 5.063], [7.827, 8.61, 3.2], [4.694, 7.339, 9.143], [3.727, 4.532, 8.634], [0.244, 1.567, 6.92], [0.362, 8.107, 9.57], [4.154, 10.497, 4.412], [8.115, 0.618, 8.423], [10.179, 5.417, 10.132], [10.098, 4.288, 7.213], [10.444, 2.76, 0.767]]}}, "structure_relaxed_by_dft": {"cubic_cell_side_angstrom": 10.619, "positions_angstrom": {"La": [[2.611, 4.988, 0.875], [7.717, 8.031, 10.138], [3.964, 5.894, 4.616], [0.331, 8.194, 3.542], [7.055, 4.864, 7.638], [5.915, 8.874, 6.516], [1.462, 1.735, 3.273], [3.889, 2.619, 6.174], [5.253, 2.145, 2.055], [2.11, 9.043, 6.788], [2.495, 1.161, 9.663], [4.795, 8.439, 2.035], [9.377, 0.001, 1.297], [8.162, 1.209, 5.191], [8.79, 4.891, 2.453]], "N": [[8.183, 6.995, 6.283], [3.942, 5.89, 9.583], [0.113, 5.733, 6.482], [6.521, 8.011, 4.154], [7.114, 5.235, 4.127], [0.224, 4.335, 0.586], [7.112, 1.893, 9.039]], "O": [[2.698, 3.503, 9.331], [10.579, 1.401, 5.362], [8.419, 10.194, 9.582], [6.287, 3.242, 6.042], [5.573, 0.432, 5.0], [6.263, 7.058, 8.585], [3.566, 4.778, 7.03], [5.031, 8.296, 10.403], [5.741, 6.376, 6.047], [0.748, 6.508, 9.942], [4.152, 10.611, 2.772], [1.503, 9.004, 9.07], [7.246, 2.669, 3.618], [8.881, 7.394, 2.928], [4.837, 3.659, 4.037], [6.933, 3.647, 0.683], [3.021, 2.947, 1.853], [9.82, 7.723, 8.337], [3.87, 9.017, 4.986], [10.575, 8.437, 5.935], [0.838, 1.515, 0.575], [9.947, 2.541, 2.357], [10.142, 8.616, 0.243], [1.915, 6.892, 4.965], [7.407, 10.572, 7.127], [9.603, 4.787, 8.702], [1.572, 0.757, 7.463], [7.256, 1.114, 1.108], [8.576, 9.92, 3.626], [0.08, 5.598, 3.669], [4.711, 1.589, 10.388], [8.803, 6.034, 0.181], [3.553, 6.593, 2.385], [7.169, 8.875, 1.663], [5.14, 3.556, 8.588], [2.939, 0.835, 4.935], [0.726, 10.233, 2.716], [2.007, 4.217, 4.834], [9.531, 1.167, 7.737], [4.04, 8.201, 7.889], [4.531, 1.095, 7.901], [9.19, 2.292, 10.479], [8.82, 3.717, 6.508], [0.633, 3.131, 7.328]], "Si": [[7.562, 2.314, 0.063], [6.424, 3.761, 4.497], [1.004, 5.488, 5.004], [9.776, 7.228, 6.707], [5.405, 1.947, 8.967], [7.071, 6.635, 5.054], [7.768, 8.564, 3.165], [4.701, 7.318, 9.125], [3.73, 4.547, 8.617], [0.279, 1.58, 6.933], [0.309, 8.068, 9.567], [4.169, 10.52, 4.409], [8.137, 0.621, 8.411], [10.139, 5.404, 10.136], [10.136, 4.311, 7.204], [10.439, 2.757, 0.804]]}}, "run_times": ["a learned potential's quench at 7 K/ps in LAMMPS, 4 melts to a run, 4 runs (401 to 404 atoms): 2,906 to 3,368 s each on 4 vCPUs (Intel Xeon).", "a learned potential's quench of 6 small cells in LAMMPS (79 atoms): 244 s on 4 vCPUs (AMD EPYC).", "r²SCAN relaxation, 6 runs (79 to 82 atoms): 41 to 98 s each on 16 vCPUs (Intel Xeon).", "r²SCAN single point, 6 runs (79 to 82 atoms): 8 to 13 s each on 16 vCPUs (Intel Xeon).", "HSE06 single point, 6 runs (79 to 82 atoms): 26 to 56 s each on 16 vCPUs (Intel Xeon)."]}